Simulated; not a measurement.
{"property": "local vibrational modes of a defect", "host": "zinc-blende GaAs", "formula": "GaAs", "defect": "N on a site of As paired with Zn on a site of Ga", "symbol": "N_As–Zn_Ga", "charge": "-1", "space_group_of_the_host": "F-43m", "series": ["Local modes of N on a site of As paired with another defect, in zinc-blende GaAs", "Local modes of N_As–Zn_Ga in zinc-blende GaAs, by charge", "Local modes of N_As–Zn_Ga(-1) across hosts"], "method": "Every value is calculated by DFT, and not measured, in the plane-wave PAW program VASP 6.6.1, and is in the meta-GGA r²SCAN unless it's under another method's name. The cell has 64 sites, on the lattice of r²SCAN in our DFT code, with a shifted 2×2×2 k-mesh, a cutoff of 500 eV and the PAW files As_GW, Ga_d_GW, N_GW_new and Zn_GW. Its charge has a uniform background, and its forces no correction for that. Each run began with a rough one in PBEsol, from neutral atoms, whose mismatch in charge can set off a BRMIX warning there. The form and spin that it starts from were the lowest at this charge in HSE06, in a search of many sites, shapes and spins in our DFT code, on an earlier build, in which this charge is stable for some Fermi levels. That leaves out states whose carrier spreads into the host's bands. Such a search misses a lower form in about 4% of cases. r²SCAN relaxed that start, and moved the light atom (N#1) by ±0.02 Å along three axes. The other force constants began as the perfect supercell's in r²SCAN, with guessed springs for new bonds. Those that a local mode needs were then calculated, by further moves along it, until at least 95% of it lay along calculated moves. That analysis is by our own code. To compare methods, r²SCAN, the screened hybrid HSE06 and the GGAs PBEsol and RPBE were each set to relax the defect in a cell of 64 sites with one k-point, and to move it there along the highest of those modes, up to three (only the highest of a degenerate set), allowing for a small change in their shape. All keep that one lattice. Each method's own would change its values. There is no dispersion term, spin–orbit coupling, temperature or zero-point expansion of the lattice.", "lab_check": "For modes of heavier atoms, r²SCAN passed a check against 45 measured lines in semiconductors, with none in an oxide. It found no mode for one. Its harmonic values of the rest were 2.0% off on average and 9% at worst, and its changes between defects in one host were 8% off, with the right sign in 269 of the 270 that were over 3%. HSE06 was about 2% off, and PBEsol and RPBE 3 to 4% too low. Over both H and heavier atoms, 45 isotope shifts were 4.6% off. Most of the measured lines were read in abstracts, reviews and tables, and no mode in a gap of the host's bands was among them.", "known_error": "No larger cell was tried in this host. In silicon, a cell of this size with this k-mesh mostly gave wavenumbers up to 3% lower than one of 216 sites, and another structure for H beside Pt or Ag. Harder PAW files at 950 eV changed 115 defects' modes by 0.5% on average and 7% at most. Moving every atom changed three defects' by at most 0.2%. A mode near a band's edge can count as local in one cell and not in another, and one can be missed if it's weakly localised, above all in a gap, or if it lies mostly on a displaced neighbour. Under 1,000 cm⁻¹ HSE06's values, which come from its forces, are now and then rough. ", "definitions": "A local mode here lies outside the perfect crystal's phonon bands (over 1% above their top, or in a gap and 2.5% clear of them), and has at least 30% of its kinetic energy on the light atoms and their neighbours. The defect's other atoms may have modes of their own, which are given apart, and only where they were calculated and lie over 2% above the bands. The point group is that of the atoms within about 3 Å of the defect, to 0.05 Å. Modes that it makes degenerate are given as one, at their mean, since the cell's shape and its k-points can split them, and can lower the point group too. Wavenumbers are harmonic unless they're called anharmonic, and are for each element's commonest isotope. Whether a mode shows in infrared absorption or Raman scattering isn't calculated. A light atom's force constants and own wavenumbers are with every other atom held, along its three principal axes, and aren't lines of a spectrum. Its quartiles are those of the wavenumbers among which its kinetic energy along that axis is shared once all atoms move. Inside the host's bands these are rough, since they rest mostly on the perfect crystal's force constants, and are no sharp lines. A small v is a vacancy.", "structure_in_r²SCAN": {"shape": "One N lies on a 4-fold site of As, with 3 Ga at 2.03 Å and 1 Zn at 2.13 Å. One Zn lies 0.43 Å from a 4-fold site of Ga, with 1 N at 2.13 Å and 3 As at 2.52 Å. Those two atoms are 2.13 Å apart.", "point_group": "C3v", "atoms_Å": {"N#1": "0.000 0.000 0.000", "Ga#2": "1.144 1.144 -1.230", "Ga#3": "-1.230 1.145 1.144", "Ga#4": "1.145 -1.230 1.144", "Zn#5": "-1.232 -1.232 -1.232"}, "largest_force_left_eV/Å": 0.004}, "electrons_in_r²SCAN": {"net_spin_μB": 0, "least_gap_within_one_spin_at_the_k_point_eV": 1.38, "energies_of_other_net_spins_above_it_unrelaxed_with_64_sites_and_one_k_point_eV": {"2 μB": 1.46}}, "top_of_the_host's_phonon_bands_in_r²SCAN": "285 cm⁻¹, from the force constants of a perfect cell of 216 sites. Those lack the long-range field of the longest longitudinal optical waves, which may lie higher, or in a gap. Without that field a gap among the optical bands can also close, and a mode in it then isn't listed.", "local_modes": [{"r²SCAN_wavenumber_cm⁻¹": 492, "degeneracy": 2, "split_in_this_cell_into_cm⁻¹": [492, 492], "lies": "73% above the host's phonon bands", "shares_of_its_kinetic_energy": {"N#1": 0.94}, "isotopes_in_r²SCAN": [{"change": "¹⁵N in place of ¹⁴N at N#1", "wavenumber_cm⁻¹": 477, "shift_cm⁻¹": -15.6}], "by_method_with_64_sites_and_one_k_point_cm⁻¹": {"r²SCAN": 498, "HSE06": 507, "PBEsol": 482, "RPBE": 488}, "methods'_range_as_%_of_their_mean": 5.1}, {"r²SCAN_wavenumber_cm⁻¹": 423, "degeneracy": 1, "lies": "48% above the host's phonon bands", "shares_of_its_kinetic_energy": {"N#1": 0.94}, "moves_for_a_longest_of_1": {"N#1": "0.58 0.58 0.58", "Ga#2": "-0.04 -0.04 0.00", "Ga#3": "0.00 -0.04 -0.04", "Ga#4": "-0.04 0.00 -0.04"}, "changes_of_bonds_with_those_moves": {"N#1–Ga#2": -0.34, "N#1–Ga#3": -0.34, "N#1–Ga#4": -0.34, "N#1–Zn#5": 1.05}, "direction_of_N#1's_move": "0° from a ⟨111⟩ direction", "isotopes_in_r²SCAN": [{"change": "¹⁵N in place of ¹⁴N at N#1", "wavenumber_cm⁻¹": 409, "shift_cm⁻¹": -13.4}], "by_method_with_64_sites_and_one_k_point_cm⁻¹": {"r²SCAN": 428, "HSE06": 436, "PBEsol": 422, "RPBE": 434}, "methods'_range_as_%_of_their_mean": 3.2}], "light_atoms_in_r²SCAN": [{"atom": "N#1", "neighbours_Å": {"Ga#2": 2.032, "Ga#3": 2.032, "Ga#4": 2.033, "Zn#5": 2.134}, "principal_axes": [{"axis": "0.74 -0.07 -0.67", "force_constant_eV/Å²": 11.8, "own_wavenumber_cm⁻¹": 478, "quartiles_cm⁻¹": [490, 490, 490]}, {"axis": "0.35 -0.81 0.46", "force_constant_eV/Å²": 11.8, "own_wavenumber_cm⁻¹": 478, "quartiles_cm⁻¹": [490, 490, 490]}, {"axis": "0.58 0.58 0.58", "force_constant_eV/Å²": 8.73, "own_wavenumber_cm⁻¹": 412, "quartiles_cm⁻¹": [420, 420, 420]}]}], "bonds_by_method_with_64_sites_and_one_k_point_Å": {"mean from N#1 to Ga#2, Ga#3 and Ga#4": {"r²SCAN": 2.032, "HSE06": 2.024, "PBEsol": 2.026, "RPBE": 2.036}}, "host_crystal": {"primitive_cell_Å": ["2.8340 -2.8341 0.0000", "-2.8340 0.0000 -2.8340", "2.8340 2.8341 0.0000"], "supercell_matrices": {"64 sites": [[2, 4, 2], [2, 0, 2], [2, 0, -2]]}}, "run_times": ["r²SCAN relaxation, force constants and local modes, in VASP, in the small cell, on a 2×2×2 k-mesh (64 atoms): 3,910 s on 32 vCPUs (AMD EPYC).", "r²SCAN relaxation and displacements, in VASP, in the small cell (64 atoms): 810 s on 16 vCPUs (Intel Xeon).", "HSE06 relaxation and displacements, in VASP, in the small cell (64 atoms): 2,131 s on 32 vCPUs (AMD EPYC).", "PBEsol relaxation and displacements, in VASP, in the small cell (64 atoms): 636 s on 16 vCPUs (AMD EPYC).", "RPBE relaxation and displacements, in VASP, in the small cell (64 atoms): 555 s on 16 vCPUs (Intel Xeon).", "r²SCAN single point at another spin, in VASP, in the small cell (64 atoms): 197 s on 32 vCPUs (AMD EPYC)."]}